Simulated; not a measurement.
{"formula": "Ti6C5F", "space_group": "C2/m", "property": "plasma frequency and Fermi velocity", "method": {"name": "r²SCAN", "program": "The DFT code and BoltzTraP2 26.3.1", "known_error": "In our tests on 28 metals, its plasma frequencies missed the measured ones by 13% in the median and were mostly too high, most of all in the magnets Fe and FeSn, at 1.7 and 2.6 times the measured."}, "notes": ["BoltzTraP2 interpolated the bands from 476 irreducible k-points. The sums over the Fermi surface are at 300 K, without spin–orbit coupling. The plasma frequency is Drude's, unscreened. All electrons are taken to have one mean free path λ, which isn't calculated. Correlations that make electrons heavier are left out."], "values": {"plasma_frequency_eV": 3.95, "rms_fermi_velocity_1e5_m_per_s": 4.42, "resistivity_times_mean_free_path_1e-16_ohm_m2": 14.3, "lowest_plasma_frequency_eV": 3.69, "highest_plasma_frequency_eV": 4.3, "resistivity_times_mean_free_path_along_best_axis_1e-16_ohm_m2": 12.7, "resistivity_times_mean_free_path_along_worst_axis_1e-16_ohm_m2": 16.6}, "structure": {"cell": {"a": 5.364, "b": 9.257, "c": 5.344, "beta": 109.83}, "sites": [["Ti", "4i", 0.231, 0, 0.7689], ["Ti", "8j", 0.2337, 0.1798, 0.242], ["C", "2a", 0, 0, 0], ["C", "4g", 0, 0.3356, 0], ["C", "4h", 0, 0.1672, 0.5], ["F", "2d", 0, 0.5, 0.5]], "relaxed_in": "r²SCAN", "starting_structure": "a guess, made by putting other elements into another crystal's structure, and relaxing or resizing it with learned potentials"}, "ground_state": {"method": "r²SCAN", "program": "dft", "energy_above_hull_meV_per_atom": 11, "magnetic_order": "none"}, "notes_on_the_results": {"notes": ["The plasma frequency is 4.30 eV at 14° from the normal to the ab plane, 3.84 along b and 3.69 at 14° from a, with a root mean square of 3.95. On their own k-mesh, these sums have 0.32 states per eV and atom at the Fermi level.", "The resistivity times λ is 12.7 × 10⁻¹⁶ Ω m² at 11° from the normal to the ab plane, 14.3 along b and 16.6 at 11° from a, with a harmonic mean of 14.3."]}, "run_times": {"this_property": ["r²SCAN single point with band energies, 3 runs (12 atoms, 360 k-points): from 7 s (bands at 165 k-points) to 14 s (bands at 320 k-points) on 16 vCPUs, summing to 35 s.", "BoltzTraP2, band interpolation and Boltzmann transport, 2 runs (12 atoms): 4 s (3 bands, 165 irreducible k-points) and 5 s (4 bands, 476 irreducible k-points) on 4 vCPUs (AMD EPYC).", "Together these used 9.9 vCPU-minutes."]}}